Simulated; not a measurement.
{"material": "I4₁/amd YSi₂(101) on P6₃/mmc BaAgSb(10-12)", "family": "metals on semiconductors and insulators", "design": {"substrate": "BaAgSb", "film": "YSi2", "fit": 1}, "method": "One abrupt interface between two stoichiometric slabs in vacuum, at 0 K, with the film strained to the substrate. Indices are on the axes of each space group's standard setting. Each crystal was relaxed beforehand in r²SCAN+rVV10 in VASP. The learned potential PET-MAD ranked its faces and endings, and with D3 chose the arrangement, and but for magnetic metals and some other magnets set the film's thinning and inner displacements and each slab's far face, which DFT holds as they are. r²SCAN+rVV10 in our DFT code (PAW, 480 eV, dipole correction) relaxed up to 6 Å on each side of the interface, and the same atoms of each slab alone, for up to three pairs of endings. The values are those of the pair with the highest work of separation less the cost of its two cuts, which is the potential's less what the bare slabs gain in DFT. Band edges are those of the unstrained bulk crystals in HSE06, plus any spin–orbit shift from r²SCAN in VASP, lined up by the atoms' potentials in each slab's middle, and followed to the interface along any field there.", "check_against_measurements": {"summary": "The barriers were compared with published measurements on 249 pairs, whatever face was measured and with a pair's two barriers related by its measured gap, and were 0.45 eV off for electrons and 0.53 for holes (root mean square), with the largest misses on wide gaps. Their differences between two substrates under one metal beat predicting none, though for electrons only narrowly without the gaps of over 5 eV, but those between two metals on one substrate didn't: they were 0.44 eV off against 0.38, though 70% of those measured at 0.2 eV or more had the right sign. The works were compared with those of 62 pairs, mostly from liquid drops on ceramics or glass and then raised by 28% (the median by which the solid metals' calculated surface energies exceed their liquids' measured surface tensions), and were 0.76 J/m² too high on average, most of all on nitrides, SiC and diamond, and their differences were worse than predicting none (1.04 against 0.54 J/m²). The dipole is unchecked. Where two metals' barriers were calculated to differ by 0.65 eV or more, the measured difference was typically a third of that, so a ranking of metals is the calculation's, and may not hold in real contacts. The 25 electron barriers that were calculated at 0.6 eV or less, with 1.5 eV or more for holes, were 0.5 eV too low on average. About a fifth of the library was added after this comparison: most of its magnets, ordered alloys and semimetals, every crystal of over 24 atoms, and those with Pr, Nd or a noble gas. Eleven electron barriers with those metals, seven of them Cr's, were then 0.77 eV off, or 0.43 without Cr on BN, which was 2.2 eV too low. Three more were stopped unfinished.", "properties": {"electron barrier": {"bar": "missed, with an error in a change of substrate of 0.63 eV, against a bar of 0.40 and 1.31 for predicting no change", "least_change_taken_as_resolved": "0.65 eV"}, "hole barrier": {"bar": "missed, with an error in a change of substrate of 0.80 eV, against a bar of 0.40 and 1.71 for predicting no change", "least_change_taken_as_resolved": "0.8 eV"}}, "failed": {"a barrier's change between two metals on one substrate": "an error of 0.44 eV, against a bar of 0.40 and 0.38 for predicting no change", "work of separation": "an error in a change of 1.04 J/m², against a bar of 0.45 and 0.54 for predicting no change"}}, "known_limit": "Against measurements of liquid metals on crystals with a gap, this method's works of separation did worse than predicting no change. They are those of ideal, clean faces, and can be many times the measured ones, above all on diamond, SiC and nitrides.", "warnings": ["Nothing tests whether the two crystals would react, or whether this interface could be grown. Other faces, endings or oxygen contents can give very different values."], "caution": "Some of these results are doubtful; see the notes after them.", "substrate": {"formula": "BaAgSb", "space_group": "P6_3/mmc", "lattice_lengths_A": [4.844, 4.844, 9.208], "face": "(10-12)", "cells_in_the_ending": 1, "outer_planes_before_relaxing": "AgSb, Ba₂ at 0.5 Å, AgSb at 1.0 Å", "hse06_gap_eV": 0.35, "r2scan_rvv10_gap_without_spin_orbit_coupling_eV": 0.26, "spin_orbit_coupling_included": true, "bare_ionisation_energy_eV": 3.27, "bare_electron_affinity_eV": 2.92}, "film": {"formula": "YSi2", "space_group": "I4_1/amd", "lattice_lengths_A": [3.953, 3.953, 14.593], "face": "(101)", "cells_in_the_ending": 1, "outer_planes_before_relaxing": "Si, Y at 0.6 Å, Y at 1.6 Å, Si at 2.2 Å", "note": "The lattice lengths are the unstrained crystal's, and the bare levels the strained film's.", "bare_work_function_eV": 3.58}, "fit": "4 cells of YSi₂(101) on 2 of BaAgSb(10-12), with [13-1] along [1-210], in 120.7 Å² and 192 atoms; the film is strained by +1.2% and −0.2% in the plane and −0.3% along its normal", "values": {"electron_barrier_eV": 0.36, "hole_barrier_eV": -0.0, "work_of_separation_J_per_m2": 1.13, "shortest_distance_across_A": 2.5, "interface_dipole_eV": 0.3}, "standard_errors": {"electron_barrier_eV": 0.2, "hole_barrier_eV": 0.2, "interface_dipole_eV": 0.2}, "definitions": {"electron_barrier_eV": "The substrate's conduction edge less the Fermi level.", "hole_barrier_eV": "The Fermi level less the substrate's valence edge.", "work_of_separation_J_per_m2": "The energy to part the interface into two relaxed slabs, with the film still strained.", "shortest_distance_across_A": "The shortest distance between an atom of the substrate and one of the film.", "interface_dipole_eV": "How far joining raises the film's levels against the substrate's, from where a common vacuum level puts them.", "standard_errors": "Rough allowances for tied endings, a field in a slab, charge in r²SCAN's bands or a semimetal's gap on the k-mesh. They aren't statistical, and leave out the method's own error."}, "search": ["the learned potential PET-MAD, with D3's dispersion, relaxed 48 placings of 3 pairs of endings, and has a work of separation of 1.22 J/m² for this one", "BaAgSb ends, before relaxing and in one cell of its face, in AgSb, Ba₂ at 0.5 Å, AgSb at 1.0 Å", "YSi₂ ends, before relaxing and in one cell of its face, in Si, Y at 0.6 Å, Y at 1.6 Å, Si at 2.2 Å"], "other_endings": ["in the same DFT with YSi₂ ending in Si, Si at 0.3 Å, Si at 1.0 Å, Y at 1.6 Å, which ranks 0.11 J/m² behind: electron barrier 0.62 eV, hole barrier −0.27 eV, dipole +1.19 eV and work of separation 1.01 J/m² (its joined cell's furthest atom, of Ag, moved 1.78 Å; less sure, for charge in r²SCAN's own bands, a negative barrier and a rearranged joined cell)", "in the same DFT with YSi₂ ending in Y, Si at 0.6 Å, Si at 1.3 Å, Si at 1.6 Å, which ranks 0.20 J/m² behind: electron barrier 0.39 eV, hole barrier −0.04 eV, dipole −0.40 eV and work of separation 1.02 J/m² (its joined cell's furthest atom, of Ba, moved 0.65 Å; less sure, for charge in r²SCAN's own bands and a negative barrier)"], "bonding": "shortest distance across 2.50 Å (Si–Ag, the film's atom first); contacts within 1.17 times their covalent radii and 0.7 Å of both atoms' shortest: Si–Ag 2.5 per nm² at 2.50–2.62 Å, Si–Sb 0.8 per nm² at 2.56 Å, Y–Ag 2.5 per nm² at 3.05–3.09 Å, Y–Sb 3.3 per nm² at 3.18–3.53 Å, Si–Ba 2.5 per nm² at 3.19–3.28 Å, Y–Ba 1.7 per nm² at 3.64–3.78 Å", "structure": {"cell_A": [[9.688, 0.0, 0.0], [0.0, 12.457, 0.0], [0.0, 0.0, 53.76]], "symbols": "Ag Sb Ba Ba Ag Sb Ag Sb Ba Ba Ag Sb Ag Sb Ba Ba Ag Sb Ag Sb Ba Ba Ag Sb Ag Sb Ba Ba Ag Sb Ag Sb Ba Ba Ag Sb Ag Sb Ba Ba Ag Sb Ag Sb Ba Ba Ag Sb Ag Sb Ba Ba Ag Sb Ag Sb Ba Ba Ag Sb Ag Sb Ba Ba Ag Sb Ag Sb Ba Ba Ag Sb Ag Sb Ba Ba Ag Sb Ag Sb Ba Ba Ag Sb Ag Sb Ba Ba Ag Sb Ag Sb Ba Ba Ag Sb Si Si Si Y Y Si Si Si Si Y Y Si Si Si Si Y Y Si Si Si Si Y Y Si Si Si Si Y Y Si Si Si Si Y Y Si Si Si Si Y Y Si Si Si Si Y Y Si Si Si Si Y Y Si Si Si Si Y Y Si Si Si Si Y Y Si Si Si Si Y Y Si Si Si Si Y Y Si Si Si Si Y Y Si Si Si Si Y Y Si Si Si Si Y Y Si", "substrate_atoms": 96, "positions_from_the_learned_potential_A": [[2.42, 1.59, 7.66], [4.85, 7.75, 7.42], [2.42, 5.28, 7.72], [0.0, 11.23, 7.9], [2.43, 8.71, 8.37], [0.0, 2.49, 8.25], [4.85, 4.4, 10.35], [2.42, 10.69, 10.38], [0.0, 7.98, 10.92], [2.42, 1.77, 11.0], [0.0, 11.58, 11.46], [2.42, 5.3, 11.43], [2.42, 7.2, 13.51], [4.84, 0.97, 13.51], [2.42, 10.79, 14.03], [0.0, 4.56, 14.03], [2.42, 1.92, 14.55], [0.0, 8.14, 14.55], [4.84, 10.03, 16.61], [2.42, 3.8, 16.61], [0.0, 1.16, 17.13], [2.42, 7.38, 17.13], [0.0, 4.74, 17.65], [2.42, 10.97, 17.65], [2.42, 0.4, 19.72], [4.84, 6.62, 19.72], [2.42, 3.98, 20.23], [-0.0, 10.21, 20.23], [2.42, 7.57, 20.75], [0.0, 1.34, 20.75], [4.84, 3.22, 22.82], [2.42, 9.45, 22.82], [-0.0, 6.81, 23.33], [2.42, 0.58, 23.33], [0.0, 10.39, 23.85], [2.42, 4.16, 23.85], [2.43, 6.09, 25.88], [4.83, 12.3, 25.85], [2.42, 9.63, 26.48], [0.02, 3.45, 26.45], [2.43, 0.78, 26.94], [0.01, 7.1, 27.03], [5.09, 8.22, 30.81], [2.34, 2.59, 29.15], [9.68, 0.04, 29.35], [2.54, 6.06, 29.46], [0.07, 3.27, 30.77], [2.4, 9.52, 30.27], [7.27, 1.59, 7.66], [0.01, 7.75, 7.42], [7.27, 5.28, 7.72], [4.85, 11.23, 7.9], [7.27, 8.71, 8.37], [4.85, 2.49, 8.25], [0.0, 4.4, 10.35], [7.27, 10.69, 10.38], [4.84, 7.98, 10.92], [7.27, 1.77, 11.0], [4.85, 11.58, 11.46], [7.27, 5.3, 11.43], [7.27, 7.2, 13.51], [9.69, 0.97, 13.51], [7.27, 10.79, 14.03], [4.84, 4.56, 14.03], [7.27, 1.92, 14.55], [4.84, 8.14, 14.55], [9.69, 10.03, 16.61], [7.27, 3.8, 16.61], [4.84, 1.16, 17.13], [7.27, 7.38, 17.13], [4.84, 4.74, 17.65], [7.27, 10.97, 17.65], [7.27, 0.4, 19.72], [9.69, 6.62, 19.72], [7.27, 3.98, 20.23], [4.84, 10.21, 20.23], [7.27, 7.57, 20.75], [4.84, 1.34, 20.75], [9.69, 3.22, 22.82], [7.27, 9.45, 22.82], [4.84, 6.81, 23.33], [7.27, 0.58, 23.33], [4.84, 10.39, 23.85], [7.27, 4.16, 23.85], [7.26, 6.12, 25.82], [0.01, 12.27, 25.89], [7.25, 9.65, 26.55], [4.84, 3.45, 26.45], [7.27, 0.82, 26.81], [4.82, 7.1, 26.93], [9.44, 8.57, 29.54], [7.35, 2.64, 28.88], [4.96, 12.35, 29.33], [7.17, 6.05, 29.18], [4.85, 3.21, 30.07], [7.32, 10.16, 30.52], [1.48, 9.98, 46.34], [1.22, 7.68, 46.0], [7.92, 0.02, 45.48], [8.5, 9.54, 44.84], [2.9, 8.89, 43.78], [8.32, 12.17, 43.2], [0.47, 10.76, 42.58], [0.25, 8.43, 42.26], [6.93, 0.79, 41.61], [7.62, 10.23, 40.98], [1.96, 9.61, 40.03], [7.5, 0.37, 39.39], [9.33, 11.39, 38.76], [9.1, 9.08, 38.45], [1.25, 7.65, 37.82], [6.79, 10.86, 37.17], [1.12, 10.24, 36.24], [1.85, 7.23, 35.6], [8.43, 12.02, 34.88], [8.3, 9.67, 34.7], [0.44, 8.25, 34.0], [5.88, 11.58, 33.3], [0.22, 10.71, 32.53], [0.83, 7.67, 31.77], [8.74, 6.87, 46.34], [8.49, 4.57, 46.0], [5.5, 9.37, 45.48], [6.08, 6.43, 44.84], [0.47, 5.77, 43.78], [5.9, 9.06, 43.2], [7.74, 7.64, 42.58], [7.52, 5.32, 42.26], [4.51, 10.13, 41.61], [5.19, 7.11, 40.98], [9.22, 6.49, 40.03], [5.07, 9.71, 39.39], [6.91, 8.28, 38.76], [6.68, 5.97, 38.45], [8.51, 4.53, 37.82], [4.38, 7.77, 37.19], [8.42, 7.14, 36.29], [9.14, 4.06, 35.64], [6.04, 8.98, 34.9], [5.88, 6.64, 34.73], [7.73, 5.19, 34.17], [3.43, 8.47, 33.35], [7.58, 7.76, 32.57], [8.22, 4.88, 31.96], [6.32, 3.76, 46.34], [6.07, 1.46, 46.0], [3.08, 6.25, 45.48], [3.65, 3.32, 44.84], [7.74, 2.66, 43.78], [3.48, 5.94, 43.2], [5.32, 4.53, 42.58], [5.1, 2.2, 42.26], [2.09, 7.02, 41.61], [2.77, 4.0, 40.98], [6.8, 3.38, 40.03], [2.65, 6.6, 39.39], [4.49, 5.17, 38.76], [4.26, 2.85, 38.45], [6.09, 1.42, 37.82], [1.98, 4.63, 37.18], [5.96, 4.04, 36.28], [6.64, 0.99, 35.6], [3.67, 5.87, 34.93], [3.4, 3.55, 34.63], [5.21, 2.12, 34.11], [1.06, 5.29, 33.47], [5.28, 4.75, 32.6], [5.79, 1.76, 31.95], [3.9, 0.64, 46.34], [3.64, 10.8, 46.0], [0.65, 3.14, 45.48], [1.23, 0.2, 44.84], [5.32, 12.0, 43.78], [1.05, 2.83, 43.2], [2.9, 1.42, 42.58], [2.68, 11.55, 42.26], [9.36, 3.9, 41.61], [0.35, 0.89, 40.98], [4.38, 0.26, 40.03], [0.23, 3.48, 39.39], [2.07, 2.05, 38.76], [1.84, 12.2, 38.45], [3.67, 10.76, 37.82], [9.23, 1.47, 37.16], [3.5, 0.91, 36.24], [4.22, 10.36, 35.57], [1.24, 2.68, 34.93], [0.92, 0.39, 34.56], [2.76, 11.44, 34.05], [8.29, 2.24, 33.42], [2.69, 1.74, 32.35], [3.24, 11.4, 31.82]], "relaxed_positions_A": [[2.42, 1.59, 7.66], [4.85, 7.75, 7.42], [2.42, 5.28, 7.72], [0.0, 11.23, 7.9], [2.43, 8.71, 8.37], [0.0, 2.49, 8.25], [4.85, 4.4, 10.35], [2.42, 10.69, 10.38], [0.0, 7.98, 10.92], [2.42, 1.77, 11.0], [0.0, 11.58, 11.46], [2.42, 5.3, 11.43], [2.42, 7.2, 13.51], [4.84, 0.97, 13.51], [2.42, 10.79, 14.03], [0.0, 4.56, 14.03], [2.42, 1.92, 14.55], [0.0, 8.14, 14.55], [4.84, 10.03, 16.61], [2.42, 3.8, 16.61], [0.0, 1.16, 17.13], [2.42, 7.38, 17.13], [0.0, 4.74, 17.65], [2.42, 10.97, 17.65], [2.42, 0.4, 19.72], [4.84, 6.62, 19.72], [2.42, 3.98, 20.23], [0.0, 10.21, 20.23], [2.42, 7.57, 20.75], [0.0, 1.34, 20.75], [4.84, 3.22, 22.82], [2.42, 9.45, 22.82], [0.0, 6.81, 23.33], [2.42, 0.58, 23.33], [0.0, 10.39, 23.85], [2.42, 4.16, 23.85], [2.42, 6.09, 25.9], [4.84, 12.31, 25.85], [2.43, 9.64, 26.47], [0.03, 3.45, 26.43], [2.44, 0.76, 26.96], [0.03, 7.09, 27.04], [5.06, 8.11, 30.83], [2.33, 2.59, 29.16], [9.7, 0.03, 29.38], [2.52, 6.08, 29.5], [0.08, 3.31, 30.72], [2.55, 9.59, 30.06], [7.27, 1.59, 7.66], [0.01, 7.75, 7.42], [7.27, 5.28, 7.72], [4.85, 11.23, 7.9], [7.27, 8.71, 8.37], [4.85, 2.49, 8.25], [0.0, 4.4, 10.35], [7.27, 10.69, 10.38], [4.84, 7.98, 10.92], [7.27, 1.77, 11.0], [4.85, 11.58, 11.46], [7.27, 5.3, 11.43], [7.27, 7.2, 13.51], [9.69, 0.97, 13.51], [7.27, 10.79, 14.03], [4.84, 4.56, 14.03], [7.27, 1.92, 14.55], [4.84, 8.14, 14.55], [9.69, 10.03, 16.61], [7.27, 3.8, 16.61], [4.84, 1.16, 17.13], [7.27, 7.38, 17.13], [4.84, 4.74, 17.65], [7.27, 10.97, 17.65], [7.27, 0.4, 19.72], [9.69, 6.62, 19.72], [7.27, 3.98, 20.23], [4.84, 10.21, 20.23], [7.27, 7.57, 20.75], [4.84, 1.34, 20.75], [9.69, 3.22, 22.82], [7.27, 9.45, 22.82], [4.84, 6.81, 23.33], [7.27, 0.58, 23.33], [4.84, 10.39, 23.85], [7.27, 4.16, 23.85], [7.28, 6.11, 25.84], [0.02, 12.28, 25.89], [7.27, 9.65, 26.57], [4.84, 3.45, 26.44], [7.27, 0.8, 26.85], [4.83, 7.07, 26.91], [9.58, 8.66, 29.62], [7.35, 2.68, 28.86], [4.96, 12.31, 29.34], [7.21, 6.11, 29.19], [4.84, 3.11, 30.06], [7.33, 10.11, 30.49], [1.46, 9.97, 46.37], [1.21, 7.67, 46.02], [7.9, 0.01, 45.51], [8.48, 9.53, 44.86], [2.88, 8.87, 43.8], [8.3, 12.16, 43.23], [0.46, 10.74, 42.6], [0.24, 8.41, 42.29], [6.92, 0.77, 41.63], [7.6, 10.21, 41.01], [1.94, 9.59, 40.06], [7.48, 0.35, 39.41], [9.32, 11.38, 38.79], [9.09, 9.07, 38.47], [1.23, 7.63, 37.84], [6.79, 10.82, 37.17], [1.06, 10.26, 36.25], [1.82, 7.24, 35.63], [8.4, 12.0, 34.87], [8.27, 9.66, 34.67], [0.41, 8.23, 34.03], [5.83, 11.59, 33.33], [0.27, 10.63, 32.51], [0.79, 7.59, 31.84], [8.73, 6.85, 46.37], [8.47, 4.55, 46.02], [5.48, 9.35, 45.51], [6.06, 6.41, 44.86], [0.46, 5.76, 43.8], [5.88, 9.04, 43.23], [7.72, 7.63, 42.6], [7.5, 5.3, 42.29], [4.5, 10.11, 41.63], [5.18, 7.1, 41.01], [9.21, 6.48, 40.06], [5.06, 9.7, 39.41], [6.9, 8.26, 38.79], [6.66, 5.95, 38.47], [8.5, 4.52, 37.84], [4.38, 7.74, 37.19], [8.38, 7.14, 36.31], [9.12, 4.05, 35.67], [6.01, 9.0, 34.89], [5.86, 6.65, 34.73], [7.71, 5.18, 34.19], [3.38, 8.47, 33.35], [7.57, 7.73, 32.59], [8.18, 4.82, 31.97], [6.31, 3.74, 46.37], [6.05, 1.44, 46.02], [3.06, 6.24, 45.51], [3.64, 3.3, 44.86], [7.73, 2.64, 43.8], [3.46, 5.93, 43.23], [5.3, 4.51, 42.6], [5.08, 2.19, 42.29], [2.07, 7.0, 41.63], [2.76, 3.98, 41.01], [6.79, 3.36, 40.06], [2.64, 6.58, 39.41], [4.47, 5.15, 38.79], [4.24, 2.84, 38.47], [6.08, 1.4, 37.84], [2.0, 4.59, 37.17], [5.92, 4.03, 36.29], [6.61, 0.98, 35.61], [3.64, 5.88, 34.92], [3.39, 3.56, 34.62], [5.2, 2.12, 34.12], [0.99, 5.3, 33.56], [5.3, 4.74, 32.63], [5.87, 1.81, 31.93], [3.88, 0.62, 46.37], [3.63, 10.78, 46.02], [0.64, 3.12, 45.51], [1.22, 0.18, 44.86], [5.3, 11.98, 43.8], [1.04, 2.81, 43.23], [2.88, 1.4, 42.6], [2.66, 11.53, 42.29], [9.34, 3.89, 41.63], [0.33, 0.87, 41.01], [4.36, 0.25, 40.06], [0.21, 3.47, 39.41], [2.05, 2.03, 38.79], [1.82, 12.18, 38.47], [3.65, 10.75, 37.84], [9.24, 1.45, 37.16], [3.48, 0.93, 36.25], [4.18, 10.35, 35.59], [1.22, 2.67, 34.92], [0.89, 0.39, 34.54], [2.74, 11.41, 34.06], [8.25, 2.26, 33.51], [2.78, 1.67, 32.41], [3.2, 11.33, 31.82]], "largest_force_eV_per_A": 0.034}, "notes_on_the_results": {"warnings": ["The Fermi level has reached r²SCAN's own valence band, whose carriers hold it back, so the barriers are less sure. The edges are read just behind the relaxed atoms.", "A negative barrier's size isn't reliable, since the edges were corrected after the charge had settled, and the k-mesh misses the band's extremum. It means that there is little or no barrier, and that the other is about the gap.", "The joined cell has rearranged, moving an atom of Ag in BaAgSb by 2.0 Å, and another search could end elsewhere."]}, "run_times": ["structure search with the learned potential PET-MAD and D3 (192 atoms): 339 s on 16 vCPUs (AMD EPYC).", "r²SCAN+rVV10 potentials and edges of a bulk crystal in our DFT code (6 atoms): 6 s on 16 vCPUs (AMD EPYC).", "HSE06 band edges of a bulk crystal in our DFT code (6 atoms): 11 s on 16 vCPUs (AMD EPYC).", "r²SCAN+rVV10 relaxation of a slab in our DFT code, 7 runs (96 to 192 atoms): 93 to 1,444 s each on 16 vCPUs (AMD EPYC, Intel Xeon).", "r²SCAN+rVV10 single point of a slab in our DFT code, 3 runs (192 atoms): 366 to 384 s each on 60 vCPUs (AMD EPYC, Intel Xeon).", "r²SCAN+rVV10 single point of a slab in our DFT code, 4 runs (96 atoms): 65 to 1,098 s each on 16 vCPUs (AMD EPYC, Intel Xeon)."]}